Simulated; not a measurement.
{"material": "Fm-3m BaS(100) on P4₂/mnm SnO₂(100)", "family": "junctions of semiconductors and insulators", "design": {"substrate": "SnO2", "film": "BaS", "fit": 1}, "method": "One abrupt interface between two stoichiometric slabs in vacuum, at 0 K, with the film strained to the substrate. Indices are on the axes of each space group's standard setting. Each crystal was relaxed beforehand in r²SCAN+rVV10 in VASP. The learned potential PET-MAD ranked its faces and endings, and with D3 chose the arrangement, and but for magnetic metals and some other magnets set the film's thinning and inner displacements and each slab's far face, which DFT holds as they are. r²SCAN+rVV10 in our DFT code (PAW, 480 eV, dipole correction) relaxed up to 6 Å on each side of the interface, and the same atoms of each slab alone, for up to three pairs of endings. The values are those of the pair with the highest work of separation less the cost of its two cuts, which is the potential's less what the bare slabs gain in DFT. Band edges are those of the unstrained bulk crystals in HSE06, plus any spin–orbit shift from r²SCAN in VASP, lined up by the atoms' potentials in each slab's middle, and followed to the interface along any field there.", "check_against_measurements": {"summary": "The valence offsets were compared with published measurements on 103 pairs, whatever face was measured, and the conduction offsets on 40, many of them derived from measured gaps. They were 0.91 and 0.93 eV off (root mean square). Half of the valence offsets were within 0.38 eV, but 19 missed by over 1 eV, and the worst by 3.9 eV. Sorted afterwards, those with a face that is said to be made neutral by a partly filled plane, or with a warning of a field, did no better than predicting no change, and those with a gap of over 6 eV were about 1.2 eV off. The work and the dipole are unchecked. About a fifth of the library was added after this comparison: most of its magnets, ordered alloys and semimetals, every crystal of over 24 atoms, and those with Pr, Nd or a noble gas.", "properties": {"valence offset": {"bar": "missed, with a mean error in a change of 0.92 eV, against a bar of 0.35 and 1.76 for predicting no change", "least_change_taken_as_resolved": "0.95 eV"}, "conduction offset": {"bar": "missed, with a mean error in a change of 0.70 eV, against a bar of 0.35 and 1.42 for predicting no change", "least_change_taken_as_resolved": "0.95 eV"}}}, "known_limit": "Our DFT code often warns that a k-mesh, which is shifted off Γ, lacks the crystal's symmetry. For 107 bulk crystals with that warning, the HSE06 gaps were within 0.1 eV of VASP's. Its effect on the slabs is untested.", "warnings": ["Nothing tests how far the two crystals would react in time, or whether this interface could be grown. Other faces, endings or oxygen contents can give very different values."], "caution": "Some of these results are doubtful; see the notes after them.", "substrate": {"formula": "SnO2", "space_group": "P4_2/mnm", "lattice_lengths_A": [4.752, 4.752, 3.205], "face": "(100)", "cells_in_the_ending": 1, "outer_planes_before_relaxing": "O, Sn at 0.9 Å, O at 1.8 Å, O at 2.4 Å", "on_the_relaxed_bare_face": "each element's outermost atom lies at a depth of 0.0 Å for O and 1.0 Å for Sn", "hse06_gap_eV": 2.85, "r2scan_rvv10_gap_without_spin_orbit_coupling_eV": 1.75, "spin_orbit_coupling_included": true, "bare_ionisation_energy_eV": 9.29, "bare_electron_affinity_eV": 6.43}, "film": {"formula": "BaS", "space_group": "Fm-3m", "lattice_lengths_A": [6.388, 6.388, 6.388], "face": "(100)", "cells_in_the_ending": 1, "outer_planes_before_relaxing": "BaS, BaS at 3.2 Å", "on_the_relaxed_bare_face": "each element's outermost atom lies at a depth of 0.0 Å for Ba and 0.0 Å for S", "note": "The lattice lengths are the unstrained crystal's, and the bare levels the strained film's.", "hse06_gap_eV": 3.07, "r2scan_rvv10_gap_without_spin_orbit_coupling_eV": 2.5, "spin_orbit_coupling_included": true, "bare_ionisation_energy_eV": 4.93, "bare_electron_affinity_eV": 1.86}, "fit": "3 cells of BaS(100) on 4 of SnO₂(100), with [001] along [001], in 60.9 Å² and 132 atoms; the film is strained by +0.3% and −0.8% in the plane and +0.3% along its normal", "values": {"valence_offset_eV": 2.38, "conduction_offset_eV": 2.59, "work_of_separation_J_per_m2": 0.56, "shortest_distance_across_A": 2.8, "interface_dipole_eV": -1.98, "alignment": "staggered (type II), with the lower conduction edge in SnO₂ and the higher valence edge in BaS"}, "standard_errors": {"valence_offset_eV": 0.2, "conduction_offset_eV": 0.2, "interface_dipole_eV": 0.2}, "definitions": {"valence_offset_eV": "The film's valence edge less the substrate's.", "conduction_offset_eV": "The film's conduction edge less the substrate's.", "work_of_separation_J_per_m2": "The energy to part the interface into two relaxed slabs, with the film still strained.", "shortest_distance_across_A": "The shortest distance between an atom of the substrate and one of the film.", "interface_dipole_eV": "How far joining raises the film's levels against the substrate's, from where a common vacuum level puts them.", "standard_errors": "Rough allowances for tied endings, a field in a slab, charge in r²SCAN's bands or a semimetal's gap on the k-mesh. They aren't statistical, and leave out the method's own error."}, "search": ["the learned potential PET-MAD, with D3's dispersion, relaxed 32 placings, and has a work of separation of 0.69 J/m² for this one", "SnO₂ ends, before relaxing and in one cell of its face, in O, Sn at 0.9 Å, O at 1.8 Å, O at 2.4 Å", "BaS ends, before relaxing and in one cell of its face, in BaS, BaS at 3.2 Å"], "other_endings": [], "bonding": "shortest distance across 2.80 Å (S–Sn, the film's atom first); contacts within 1.17 times their covalent radii and 0.7 Å of both atoms' shortest: S–Sn 1.6 per nm² at 2.80 Å, Ba–O 9.8 per nm² at 2.82–3.18 Å, Ba–Sn 3.3 per nm² at 3.49–3.54 Å", "structure": {"cell_A": [[-6.41, 0.0, 0.0], [-3.205, -9.504, 0.0], [0.0, 0.0, 50.4]], "symbols": "O Sn O O Sn O O Sn O O Sn O O Sn O O Sn O O Sn O O Sn O O Sn O O Sn O O Sn O O Sn O O Sn O O Sn O O Sn O O Sn O O Sn O O Sn O O Sn O O Sn O O Sn O O Sn O O Sn O O Sn O O Sn O O Sn O O Sn O O Sn O O Sn O O Sn O O Sn O O Sn O Ba S Ba S Ba S Ba S Ba S Ba S Ba S Ba S Ba S Ba S Ba S Ba S Ba S Ba S Ba S Ba S Ba S Ba S", "substrate_atoms": 96, "positions_from_the_learned_potential_A": [[-6.41, -3.03, 6.51], [-4.81, -2.43, 7.54], [-6.41, -1.33, 8.4], [-4.81, -3.78, 9.06], [-6.41, -4.75, 9.94], [-4.81, -0.93, 10.85], [-6.41, -3.3, 11.4], [-4.81, -2.38, 12.31], [-6.41, -1.45, 13.24], [-4.81, -3.83, 13.77], [-6.41, -4.75, 14.69], [-4.81, -0.92, 15.61], [-6.41, -3.3, 16.14], [-4.81, -2.38, 17.07], [-6.41, -1.45, 17.99], [-4.81, -3.83, 18.52], [-6.41, -4.75, 19.44], [-4.8, -0.9, 20.4], [-6.41, -3.3, 20.92], [-4.82, -2.37, 21.81], [-6.41, -1.41, 22.78], [-4.85, -3.71, 23.36], [-6.41, -4.85, 24.27], [-4.81, -0.54, 25.36], [-3.21, -3.03, 6.51], [-1.6, -2.43, 7.54], [-3.2, -1.33, 8.4], [-1.6, -3.78, 9.06], [-3.21, -4.75, 9.94], [-1.6, -0.93, 10.85], [-3.2, -3.3, 11.4], [-1.6, -2.38, 12.31], [-3.2, -1.45, 13.24], [-1.6, -3.83, 13.77], [-3.2, -4.75, 14.69], [-1.6, -0.92, 15.61], [-3.2, -3.3, 16.14], [-1.6, -2.38, 17.07], [-3.2, -1.45, 17.99], [-1.6, -3.83, 18.52], [-3.2, -4.75, 19.44], [-1.61, -0.9, 20.4], [-3.2, -3.33, 20.96], [-1.59, -2.37, 21.81], [-3.2, -1.48, 22.77], [-1.56, -3.71, 23.36], [-3.2, -4.74, 24.1], [-1.6, -0.55, 25.36], [-6.41, -7.78, 6.51], [-4.81, -7.18, 7.54], [-6.41, -6.08, 8.4], [-4.81, -8.53, 9.06], [-6.41, -9.5, 9.94], [-4.81, -5.68, 10.85], [-6.41, -8.05, 11.4], [-4.81, -7.13, 12.31], [-6.41, -6.2, 13.24], [-4.81, -8.58, 13.77], [-3.2, 0.0, 14.69], [-4.81, -5.68, 15.61], [-6.41, -8.05, 16.14], [-4.81, -7.13, 17.07], [-6.41, -6.2, 17.99], [-4.81, -8.58, 18.52], [-3.2, 0.0, 19.44], [-4.81, -5.66, 20.4], [-6.41, -8.07, 20.94], [-4.81, -7.13, 21.8], [-6.41, -6.2, 22.78], [-4.82, -8.46, 23.37], [-3.2, -0.08, 24.19], [-4.73, -5.32, 25.31], [-3.21, -7.78, 6.51], [-8.01, -7.18, 7.54], [-3.2, -6.08, 8.4], [-8.01, -8.53, 9.06], [-3.21, -9.5, 9.94], [-8.01, -5.68, 10.85], [-3.2, -8.05, 11.4], [-8.01, -7.13, 12.31], [-3.2, -6.2, 13.24], [-8.01, -8.58, 13.77], [0.0, 0.0, 14.69], [-8.01, -5.68, 15.61], [-3.2, -8.05, 16.14], [-8.01, -7.13, 17.07], [-3.2, -6.2, 17.99], [-8.01, -8.58, 18.52], [0.0, 0.0, 19.44], [-8.01, -5.65, 20.4], [-3.2, -8.07, 20.94], [-8.01, -7.13, 21.8], [-3.2, -6.2, 22.74], [-8.0, -8.47, 23.37], [-3.2, -9.49, 24.22], [-8.09, -5.32, 25.31], [-3.19, -8.37, 43.89], [-6.4, -8.37, 43.89], [-6.4, -8.37, 40.75], [-3.2, -8.37, 40.76], [-3.2, -8.37, 37.54], [-6.4, -8.37, 37.54], [-6.4, -8.37, 34.34], [-3.2, -8.37, 34.34], [-3.2, -8.37, 31.1], [-6.4, -8.38, 31.15], [-6.4, -8.42, 27.88], [-3.2, -8.35, 28.04], [-3.19, -2.04, 43.89], [-6.4, -2.04, 43.89], [-6.4, -2.03, 40.75], [-3.2, -2.03, 40.76], [-3.2, -2.03, 37.54], [-6.4, -2.03, 37.54], [-6.4, -2.03, 34.34], [-3.2, -2.03, 34.34], [-3.2, -2.06, 31.08], [-6.4, -2.02, 31.16], [-6.4, -1.97, 27.77], [-3.2, -2.1, 28.03], [-6.4, -5.21, 43.89], [-3.19, -5.2, 43.89], [-3.19, -5.2, 40.75], [-6.4, -5.2, 40.76], [-6.4, -5.2, 37.54], [-3.2, -5.2, 37.54], [-3.2, -5.2, 34.34], [-6.4, -5.2, 34.34], [-6.4, -5.19, 31.1], [-3.2, -5.21, 31.2], [-3.2, -5.23, 27.8], [-6.41, -5.18, 28.1]], "relaxed_positions_A": [[-6.41, -3.03, 6.51], [-4.81, -2.43, 7.54], [-6.41, -1.33, 8.4], [-4.81, -3.78, 9.06], [-6.41, -4.75, 9.94], [-4.81, -0.93, 10.85], [-6.41, -3.3, 11.4], [-4.81, -2.38, 12.31], [-6.41, -1.45, 13.24], [-4.81, -3.83, 13.77], [-6.41, -4.75, 14.69], [-4.81, -0.92, 15.61], [-6.41, -3.3, 16.14], [-4.81, -2.38, 17.07], [-6.41, -1.45, 17.99], [-4.81, -3.83, 18.52], [-6.41, -4.75, 19.44], [-4.8, -0.94, 20.36], [-6.41, -3.31, 20.92], [-4.84, -2.38, 21.85], [-6.41, -1.35, 22.76], [-4.86, -3.67, 23.46], [-6.41, -4.96, 24.5], [-4.79, -0.59, 25.28], [-3.21, -3.03, 6.51], [-1.6, -2.43, 7.54], [-3.2, -1.33, 8.4], [-1.6, -3.78, 9.06], [-3.21, -4.75, 9.94], [-1.6, -0.93, 10.85], [-3.2, -3.3, 11.4], [-1.6, -2.38, 12.31], [-3.2, -1.45, 13.24], [-1.6, -3.83, 13.77], [-3.2, -4.75, 14.69], [-1.6, -0.92, 15.61], [-3.2, -3.3, 16.14], [-1.6, -2.38, 17.07], [-3.2, -1.45, 17.99], [-1.6, -3.83, 18.52], [-3.2, -4.75, 19.44], [-1.61, -0.94, 20.36], [-3.2, -3.36, 20.98], [-1.57, -2.38, 21.85], [-3.2, -1.43, 22.69], [-1.55, -3.67, 23.46], [-3.2, -4.78, 23.97], [-1.62, -0.59, 25.28], [-6.41, -7.78, 6.51], [-4.81, -7.18, 7.54], [-6.41, -6.08, 8.4], [-4.81, -8.53, 9.06], [-6.41, -9.5, 9.94], [-4.81, -5.68, 10.85], [-6.41, -8.05, 11.4], [-4.81, -7.13, 12.31], [-6.41, -6.2, 13.24], [-4.81, -8.58, 13.77], [-3.2, 0.0, 14.69], [-4.81, -5.68, 15.61], [-6.41, -8.05, 16.14], [-4.81, -7.13, 17.07], [-6.41, -6.2, 17.99], [-4.81, -8.58, 18.52], [-3.2, 0.0, 19.44], [-4.82, -5.69, 20.32], [-6.41, -8.07, 20.9], [-4.83, -7.11, 21.79], [-6.41, -6.13, 22.74], [-4.83, -8.44, 23.34], [-3.2, -0.08, 24.13], [-4.62, -5.69, 25.05], [-3.21, -7.78, 6.51], [-8.01, -7.18, 7.54], [-3.2, -6.08, 8.4], [-8.01, -8.53, 9.06], [-3.21, -9.5, 9.94], [-8.01, -5.68, 10.85], [-3.2, -8.05, 11.4], [-8.01, -7.13, 12.31], [-3.2, -6.2, 13.24], [-8.01, -8.58, 13.77], [0.0, 0.0, 14.69], [-8.01, -5.68, 15.61], [-3.2, -8.05, 16.14], [-8.01, -7.13, 17.07], [-3.2, -6.2, 17.99], [-8.01, -8.58, 18.52], [0.0, 0.0, 19.44], [-8.0, -5.69, 20.32], [-3.2, -8.08, 20.91], [-7.99, -7.11, 21.79], [-3.2, -6.12, 22.52], [-7.99, -8.44, 23.34], [-3.2, -9.4, 24.25], [-8.2, -5.69, 25.05], [-3.2, -8.31, 43.4], [-6.4, -8.31, 43.39], [-6.4, -8.3, 40.26], [-3.2, -8.3, 40.26], [-3.2, -8.31, 37.05], [-6.41, -8.31, 37.05], [-6.41, -8.31, 33.84], [-3.2, -8.31, 33.84], [-3.2, -8.32, 30.65], [-6.41, -8.27, 30.59], [-6.41, -8.42, 27.47], [-3.2, -8.25, 27.51], [-3.2, -1.97, 43.4], [-6.4, -1.97, 43.39], [-6.4, -1.97, 40.26], [-3.2, -1.97, 40.26], [-3.2, -1.97, 37.05], [-6.41, -1.97, 37.05], [-6.41, -1.97, 33.84], [-3.2, -1.97, 33.84], [-3.2, -1.99, 30.68], [-6.41, -1.97, 30.65], [-6.41, -1.84, 27.39], [-3.2, -2.06, 27.68], [-6.4, -5.14, 43.4], [-3.2, -5.14, 43.39], [-3.2, -5.14, 40.26], [-6.41, -5.13, 40.26], [-6.41, -5.14, 37.05], [-3.2, -5.14, 37.05], [-3.2, -5.14, 33.84], [-6.41, -5.14, 33.84], [-6.41, -5.1, 30.61], [-3.2, -5.17, 30.66], [-3.2, -5.19, 27.44], [-6.41, -4.91, 27.3]], "largest_force_eV_per_A": 0.03}, "notes_on_the_results": {"warnings": ["In r²SCAN's narrower gaps the two crystals' bands overlap, so charge that passes between them may make the offsets too small."]}, "run_times": ["structure search with the learned potential PET-MAD and D3 (132 atoms): 224 s on 16 vCPUs (Intel Xeon).", "r²SCAN+rVV10 potentials and edges of a bulk crystal in our DFT code, 2 runs (2 to 6 atoms): 5 to 6 s each on 16 vCPUs (AMD EPYC, Intel Xeon).", "HSE06 band edges of a bulk crystal in our DFT code, 2 runs (2 to 6 atoms): 5 to 8 s each on 16 vCPUs (AMD EPYC).", "r²SCAN+rVV10 relaxation of a slab in our DFT code, 3 runs (36 to 132 atoms): 27 to 507 s each on 16 vCPUs (AMD EPYC).", "r²SCAN+rVV10 single point of a slab in our DFT code, 3 runs (36 to 132 atoms): 17 to 95 s each on 16 vCPUs (AMD EPYC)."]}